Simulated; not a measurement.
{"title": "Ordered monolayers of R–NH₂ (R = octadecyl) on bare tetragonal W₂N(001), of the β-Mo₂N type, with an N-rich top layer", "method": "Plane-wave PAW DFT in VASP 6.6.1, at 0 K with no vibrations. rev-vdW-DF2 relaxed the structures, and r²SCAN+rVV10, optB88-vdW and BEEF-vdW are single points on those. The three vdW-DFs use VASP's recommended PAW datasets at 500 eV, and r²SCAN+rVV10 harder ones at 600 eV. The single points have real-space projectors, a dipole correction and on a metal a finer mesh of k-points than the relaxations. Smearing is Gaussian, of 0.15 eV on a metal and otherwise 0.03, and energies are extrapolated to none. At each density, rigid molecules with extended chains were packed from random starts, the learned potential PET-MAD-S with D3 relaxed and varied the best of those, and DFT relaxed the lowest few. The free molecule is the lowest of up to four conformers, with its chain extended.", "known_errors": "This kind of calculation missed our marks against measured monolayers, each of which was compared at its measured density, or else at the one with the lowest energy per molecule. For 33 layers the change of work function was off by 0.5 to 0.6 eV (69 to 87%, by the functional), mostly too negative, which is about as poor as guessing one value. Only 8 of those were measured from a clean face, and there rev-vdW-DF2 was off by 0.4 eV (56%). The tilts of 22 were off by 23° (109%), mostly too large. The thicknesses of 13 were off by 18%, and the densities of 18 by 19%, both mostly too small. The energies are unchecked. A second, harder search of 55 random layers found a packing over 0.1 eV lower for 3 of them, by up to 0.3 eV (16%). It moved their changes of work function, which depend strongly on the packing, by about 0.14 eV (12%) on average, and by up to 1.6 eV. Finer k-points moved 16 layers' energies by at most 0.02 eV (0.3% on average). The layer is a perfect crystal with at most three molecules in its cell, on a flat face. So small a cell can space the heads unevenly, which overstates a layer's crowding. A real layer has disordered chains, domains and pinholes, and may rebuild the face, as thiolates do on Cu, Ag and Au by binding adatoms. The search started from the stated form of the head, with acidic protons free to move, so another form may be lower. No barrier to forming the layer, or to its falling apart, was calculated. The energies leave out the entropy that a gas loses on binding, and any solvent, so they don't by themselves say which density forms. ", "face": {"name": "bare tetragonal W₂N(001), of the β-Mo₂N type, with an N-rich top layer", "made": "The slab was cut from the bulk crystal, with 4 atomic layers. The lowest 2 are held at the bulk's places. A wide search with a learned potential then found this form, in which the second layer's N have moved up into the top one. In rev-vdW-DF2, in our DFT code and a larger cell, it's 2.9 eV per nm² lower than the relaxed cut. It keeps the lattice constants of r²SCAN+rVV10, and was relaxed again in each layer's own cell.", "caveat": "This ordered crystal is a model of the cubic phase, whose N atoms are disordered. In r²SCAN+rVV10 this slab can have weak magnetic moments, which may be an artefact of the functional. The values here are with no spin. A layer may bind the face as it was cut so much more strongly as to undo this form, which the search didn't try."}, "molecule": {"formula": "C₁₈H₃₉N", "smiles": "NCCCCCCCCCCCCCCCCCC", "R": "octadecyl"}, "equation": "R–NH₂ → RNH₂*", "notation": "* marks what is on the face, and a negative energy is downhill from the clean face and the gas. A tilt is from the face's normal, and the thickness runs from the clean face's highest atom to each molecule's highest, both other than H, and is averaged over the cell's molecules. The change of work function is that of the vacuum level over the face, against that under the slab.", "layers": [{"molecules_per_nm²": 5.46, "area_per_molecule_Å²": 18.3, "molecules_in_the_cell": 1, "k_points": "10×10", "energy_of_the_equation_per_molecule_eV": {"rev-vdW-DF2": -2.56, "r²SCAN+rVV10": -2.75, "optB88-vdW": -3.18, "BEEF-vdW": -1.72}, "energy_per_area_in_rev-vdW-DF2_eV_per_nm²": -14.0, "change_of_work_function_eV": {"rev-vdW-DF2": -2.4, "r²SCAN+rVV10": -2.33, "optB88-vdW": -2.38}, "work_function_of_the_clean_slab_eV": {"rev-vdW-DF2": 3.99, "r²SCAN+rVV10": 3.63, "optB88-vdW": 4.0, "BEEF-vdW": 3.95}, "tilt_of_each_tail_degrees": [22], "thickness_Å": 23.2, "gauche_bonds_within_the_cell's_tails": 0, "each_molecule's_bonds_to_the_face_Å": ["N–W 2.27"], "packings_relaxed_with_the_potential": 63, "DFT's_other_packings_above_it_eV_per_molecule": [0.0, 0.01]}, {"molecules_per_nm²": 3.64, "area_per_molecule_Å²": 27.5, "molecules_in_the_cell": 2, "k_points": "5×7", "energy_of_the_equation_per_molecule_eV": {"rev-vdW-DF2": -2.73, "r²SCAN+rVV10": -2.91, "optB88-vdW": -3.33, "BEEF-vdW": -1.89}, "energy_per_area_in_rev-vdW-DF2_eV_per_nm²": -9.9, "change_of_work_function_eV": {"rev-vdW-DF2": -2.06, "r²SCAN+rVV10": -1.99, "optB88-vdW": -2.05}, "work_function_of_the_clean_slab_eV": {"rev-vdW-DF2": 4.01, "r²SCAN+rVV10": 3.65, "optB88-vdW": 4.02, "BEEF-vdW": 3.97}, "tilt_of_each_tail_degrees": [52, 52], "thickness_Å": 16.2, "gauche_bonds_within_the_cell's_tails": 0, "each_molecule's_bonds_to_the_face_Å": ["N–W 2.26", "N–W 2.28"], "packings_relaxed_with_the_potential": 80, "DFT's_other_packings_above_it_eV_per_molecule": [0.0, 0.04]}], "between_the_densities": {"molecules_per_nm²_with_the_lowest_energy_per_molecule": {"rev-vdW-DF2": 3.64, "r²SCAN+rVV10": 3.64, "optB88-vdW": 3.64, "BEEF-vdW": 3.64}, "one_density_is_within_0.05_eV_of_the_lowest_in_every_method": true, "energy_of_each_added_molecule_eV": {"from 3.64 to 5.46 per nm²": {"rev-vdW-DF2": -2.2, "r²SCAN+rVV10": -2.4, "optB88-vdW": -2.9, "BEEF-vdW": -1.4}}, "note": "An added molecule's energy is a small difference between two layers, which magnifies their errors several times."}, "structure_of_one_layer": {"molecules_per_nm²": 5.46, "cell_Å": [[3.026, -3.026, 0.0], [3.026, 3.026, 0.0], [0.0, 0.0, 48.0]], "atoms_Å": ["W 3.03 -0.00 1.00 held", "N 1.51 -1.51 1.14 held", "W 0.00 0.00 1.29 held", "W 1.51 1.51 2.96 held", "N 3.03 0.00 3.10 held", "W 1.51 -1.51 3.25 held", "W -0.02 0.00 5.08", "W 3.08 -0.04 5.16", "W 4.53 1.58 7.00", "W 4.61 -1.63 7.01", "N -0.06 0.01 7.18", "N 3.15 -0.07 7.29", "N 1.74 -1.67 9.24", "C 1.33 -0.76 10.33", "C 2.09 -1.05 11.62", "C 1.81 -0.07 12.76", "C 2.69 -0.33 13.99", "C 2.42 0.61 15.16", "C 3.35 0.38 16.35", "C 3.06 1.27 17.55", "C 4.03 1.08 18.71", "C 3.72 1.95 19.93", "C 4.71 1.77 21.08", "C 4.40 2.64 22.30", "C 5.40 2.47 23.44", "C 5.10 3.33 24.66", "C 6.10 3.17 25.80", "C 5.78 4.03 27.02", "C 6.78 3.87 28.17", "C 6.46 4.74 29.39", "C 7.45 4.59 30.54", "H 2.77 -1.75 9.24", "H 1.38 -2.63 9.41", "H 0.24 -0.84 10.46", "H 1.54 0.27 9.97", "H 1.87 -2.08 11.95", "H 3.18 -1.02 11.39", "H 0.74 -0.13 13.05", "H 1.98 0.97 12.40", "H 3.75 -0.24 13.69", "H 2.55 -1.38 14.32", "H 1.37 0.49 15.49", "H 2.51 1.66 14.82", "H 4.40 0.54 16.02", "H 3.30 -0.68 16.66", "H 2.02 1.08 17.90", "H 3.08 2.33 17.23", "H 4.03 0.01 19.02", "H 5.06 1.29 18.36", "H 3.70 3.01 19.62", "H 2.70 1.72 20.29", "H 4.74 0.71 21.38", "H 5.74 2.01 20.72", "H 4.37 3.70 22.00", "H 3.39 2.40 22.67", "H 6.42 2.71 23.07", "H 5.44 1.40 23.74", "H 4.08 3.09 25.03", "H 5.06 4.40 24.36", "H 7.12 3.41 25.44", "H 6.13 2.10 26.11", "H 5.75 5.10 26.72", "H 4.76 3.79 27.39", "H 7.80 4.11 27.81", "H 6.81 2.81 28.48", "H 6.42 5.80 29.07", "H 5.44 4.50 29.74", "H 8.47 4.83 30.22", "H 7.45 3.55 30.92", "H 7.19 5.25 31.38"]}, "run_times": ["rev-vdW-DF2 relaxation of a molecule in VASP, with the learned potential PET-MAD-S choosing the steps, 2 runs (58 atoms): 467 to 495 s each on 32 vCPUs (AMD EPYC).", "single points of a molecule in VASP, in rev-vdW-DF2, optB88-vdW, BEEF-vdW (58 atoms): 461 s on 32 vCPUs (AMD EPYC).", "single points of a molecule in VASP, in r²SCAN+rVV10 (58 atoms): 605 s on 32 vCPUs (AMD EPYC).", "search over packings with the learned potential PET-MAD-S and D3 (70 atoms): 289 s on 16 vCPUs (AMD EPYC).", "rev-vdW-DF2 relaxation in VASP, with the learned potential PET-MAD-S choosing the steps, 6 runs (70 to 152 atoms): 1,330 to 20,903 s each on 32 vCPUs (AMD EPYC, Intel Xeon).", "rev-vdW-DF2 relaxation in VASP, with the learned potential PET-MAD-S choosing the steps, 3 runs (12 to 36 atoms): 482 to 4,997 s each on 16 vCPUs (AMD EPYC, Intel Xeon).", "single points in VASP, in rev-vdW-DF2, optB88-vdW, BEEF-vdW, 2 runs (70 to 152 atoms): 1,764 to 6,308 s each on 32 vCPUs (Intel Xeon).", "single points in VASP, in r²SCAN+rVV10, 4 runs (12 to 152 atoms): 1,296 to 8,341 s each on 32 vCPUs (AMD EPYC, Intel Xeon).", "single points in VASP, in rev-vdW-DF2, with spin, 2 runs (70 to 152 atoms): 1,260 to 3,626 s each on 32 vCPUs (AMD EPYC).", "single points in VASP, in rev-vdW-DF2, optB88-vdW, BEEF-vdW, 2 runs (12 to 36 atoms): 962 to 6,104 s each on 16 vCPUs (AMD EPYC, Intel Xeon).", "search over packings with the learned potential PET-MAD-S and D3 (152 atoms): 930 s on 32 vCPUs (AMD EPYC).", "rev-vdW-DF2 relaxation in VASP, with ASE's BFGS choosing the steps (36 atoms): 13,289 s on 16 vCPUs (AMD EPYC)."]}